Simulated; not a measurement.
{"property": "local vibrational modes of a defect", "host": "β-Si₃N₄", "formula": "Si3N4", "defect": "an interstitial H", "symbol": "H_i", "charge": "-1", "space_group_of_the_host": "P6_3/m", "series": ["Local modes of an interstitial atom in β-Si₃N₄", "Local modes of H_i in β-Si₃N₄, by charge", "Local modes of H_i(-1) across hosts"], "method": "Every value is calculated by DFT, and not measured, in the plane-wave PAW program VASP 6.6.1, and is in the meta-GGA r²SCAN unless it's under another method's name. The cell has 84 sites, on the lattice of r²SCAN in our DFT code, with one mean-value k-point, a cutoff of 500 eV and the PAW files H_GW, N_GW_new and Si. Its charge has a uniform background, and its forces no correction for that. Each run began with a rough one in PBEsol, from neutral atoms, whose mismatch in charge can set off a BRMIX warning there. The form and spin that it starts from were the lowest at this charge in HSE06, in a search of many sites, shapes and spins in our DFT code, on an earlier build, in which this charge is stable for some Fermi levels. That leaves out states whose carrier spreads into the host's bands. Such a search misses a lower form in about 4% of cases. r²SCAN relaxed that start, and moved the light atom (H#1) by ±0.02 Å along three axes. The other force constants began as the perfect supercell's in r²SCAN, with guessed springs for new bonds. Those that a local mode needs were then calculated, by further moves along it, until at least 95% of it lay along calculated moves. That analysis is by our own code. To compare methods, the screened hybrid HSE06 and the GGAs PBEsol and RPBE were each set to relax the defect in that cell, and to move it there along the highest of those modes, up to three (only the highest of a degenerate set), allowing for a small change in their shape. All keep that one lattice. Each method's own would change its values. There is no dispersion term, spin–orbit coupling, temperature or zero-point expansion of the lattice.", "lab_check": "For modes of H, r²SCAN passed a check against 43 measured lines, mostly stretches, in Si, Ge, III–V and II–VI compounds and oxides. Taking the anharmonic fundamental where one is given, it was 3.3% off on average and 12% at worst, and its changes between defects in one host were 15% off, with the right sign in all 61 that were over 3%. Ten of those stretches have only a harmonic value, which was 5% too high on average. With the same anharmonic shifts, HSE06 was about 4% off (mostly too high), PBEsol 6% (mostly too low) and RPBE 3%. Over both H and heavier atoms, 45 isotope shifts were 4.6% off. Most of the measured lines were read in abstracts, reviews and tables, and no mode in a gap of the host's bands was among them.", "known_error": "In 95 defects in oxides, nitrides and other crystals with wide gaps, a cell of about twice this size changed local modes by 0.5% on average and 2.6% at most, but for one that relaxed otherwise. A 2×2×2 k-mesh changed those of about 120 defects by 0.2% on average and 3% at most. Harder PAW files at 950 eV changed 115 defects' modes by 0.5% on average and 7% at most. Moving every atom changed three defects' by at most 0.2%. A mode near a band's edge can count as local in one cell and not in another, and one can be missed if it's weakly localised, above all in a gap, or if it lies mostly on a displaced neighbour. Under 1,000 cm⁻¹ HSE06's values, which come from its forces, are now and then rough. ", "definitions": "A local mode here lies outside the perfect crystal's phonon bands (over 1% above their top, or in a gap and 2.5% clear of them), and has at least 30% of its kinetic energy on the light atoms and their neighbours. The defect's other atoms may have modes of their own, which are given apart, and only where they were calculated and lie over 2% above the bands. The point group is that of the atoms within about 3 Å of the defect, to 0.05 Å. Modes that it makes degenerate are given as one, at their mean, since the cell's shape and its k-points can split them, and can lower the point group too. Wavenumbers are harmonic unless they're called anharmonic, and are for each element's commonest isotope. Whether a mode shows in infrared absorption or Raman scattering isn't calculated. A light atom's force constants and own wavenumbers are with every other atom held, along its three principal axes, and aren't lines of a spectrum. Its quartiles are those of the wavenumbers among which its kinetic energy along that axis is shared once all atoms move. Inside the host's bands these are rough, since they rest mostly on the perfect crystal's force constants, and are no sharp lines. A small v is a vacancy.", "structure_in_r²SCAN": {"shape": "One H lies between the sites, with 2 Si at 1.59 Å.", "point_group": "Cs", "atoms_Å": {"H#1": "0.000 0.000 0.000", "Si#2": "0.811 0.452 1.287", "Si#3": "0.809 0.459 -1.288"}, "largest_force_left_eV/Å": 0.007}, "electrons_in_r²SCAN": {"net_spin_μB": 0, "least_gap_within_one_spin_at_the_k_point_eV": 4.8, "energies_of_other_net_spins_above_it_unrelaxed_eV": {"2 μB": 5.07}}, "top_of_the_host's_phonon_bands_in_r²SCAN": "1121 cm⁻¹, from the force constants of a perfect cell of 168 sites. Those lack the long-range field of the longest longitudinal optical waves, which may lie higher, or in a gap. Without that field a gap among the optical bands can also close, and a mode in it then isn't listed.", "local_modes": [{"r²SCAN_wavenumber_cm⁻¹": 2077, "degeneracy": 1, "lies": "85% above the host's phonon bands", "shares_of_its_kinetic_energy": {"H#1": 0.97}, "moves_for_a_longest_of_1": {"H#1": "0.00 -0.02 -1.00"}, "changes_of_bonds_with_those_moves": {"H#1–Si#2": 0.82, "H#1–Si#3": -0.81}, "direction_of_H#1's_move": "1° from the c axis", "isotopes_in_r²SCAN": [{"change": "D in place of H at H#1", "wavenumber_cm⁻¹": 1493, "shift_cm⁻¹": -584.5, "ratio_of_H's_to_D's": 1.392}], "by_method_cm⁻¹": {"r²SCAN": 2077, "HSE06": 2069, "PBEsol": 2008, "RPBE": 2026}, "methods'_range_as_%_of_their_mean": 3.4}, {"r²SCAN_wavenumber_cm⁻¹": 1806, "degeneracy": 1, "lies": "61% above the host's phonon bands", "shares_of_its_kinetic_energy": {"H#1": 0.96}, "moves_for_a_longest_of_1": {"H#1": "-0.83 -0.55 0.01"}, "changes_of_bonds_with_those_moves": {"H#1–Si#2": 0.59, "H#1–Si#3": 0.61}, "direction_of_H#1's_move": "89° from the c axis", "isotopes_in_r²SCAN": [{"change": "D in place of H at H#1", "wavenumber_cm⁻¹": 1317, "shift_cm⁻¹": -489.1, "ratio_of_H's_to_D's": 1.371}], "by_method_cm⁻¹": {"r²SCAN": 1806, "HSE06": 1791, "PBEsol": 1717, "RPBE": 1745}, "methods'_range_as_%_of_their_mean": 5.0}, {"r²SCAN_wavenumber_cm⁻¹": 1467, "degeneracy": 1, "lies": "31% above the host's phonon bands", "motion": "H#1 moves across its bonds to Si#2 and Si#3: a bend, or wag.", "shares_of_its_kinetic_energy": {"H#1": 0.93}, "moves_for_a_longest_of_1": {"H#1": "-0.54 0.84 -0.02"}, "direction_of_H#1's_move": "89° from the c axis", "isotopes_in_r²SCAN": [{"change": "D in place of H at H#1", "no_value": "It then mixes with other modes, or no longer counts as local."}], "by_method_cm⁻¹": {"r²SCAN": 1467, "HSE06": 1457, "PBEsol": 1393, "RPBE": 1416}, "methods'_range_as_%_of_their_mean": 5.2}], "light_atoms_in_r²SCAN": [{"atom": "H#1", "neighbours_Å": {"Si#2": 1.587, "Si#3": 1.588}, "angle_between_them_°": 108, "principal_axes": [{"axis": "0.00 0.02 1.00", "force_constant_eV/Å²": 15.6, "own_wavenumber_cm⁻¹": 2054, "quartiles_cm⁻¹": [2080, 2080, 2080]}, {"axis": "0.83 0.56 -0.01", "force_constant_eV/Å²": 11.7, "own_wavenumber_cm⁻¹": 1777, "quartiles_cm⁻¹": [1810, 1810, 1810]}, {"axis": "-0.56 0.83 -0.02", "force_constant_eV/Å²": 7.58, "own_wavenumber_cm⁻¹": 1430, "quartiles_cm⁻¹": [1470, 1470, 1470]}], "harmonic_zero_point_energy_saved_by_D_meV": 95}], "bonds_by_method_Å": {"mean from H#1 to Si#2 and Si#3": {"r²SCAN": 1.588, "HSE06": 1.593, "PBEsol": 1.609, "RPBE": 1.6}}, "host_crystal": {"primitive_cell_Å": ["0.0000 0.0000 -2.9061", "3.8027 -6.5865 0.0000", "-7.6055 0.0000 0.0000"], "supercell_matrices": {"84 sites": [[2, 1, 0], [2, -1, -1], [-2, 0, -1]]}}, "run_times": ["r²SCAN relaxation, force constants and local modes, in VASP, in the small cell (85 atoms): 834 s on 16 vCPUs (Intel Xeon).", "HSE06 relaxation and displacements, in VASP, in the small cell (85 atoms): 1,275 s on 16 vCPUs (AMD EPYC).", "PBEsol relaxation and displacements, in VASP, in the small cell (85 atoms): 185 s on 16 vCPUs (Intel Xeon).", "RPBE relaxation and displacements, in VASP, in the small cell (85 atoms): 341 s on 16 vCPUs (AMD EPYC).", "r²SCAN single point at another spin, in VASP, in the small cell (85 atoms): 184 s on 16 vCPUs (AMD EPYC)."]}